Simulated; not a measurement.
{"formula": "FrCeS2", "space_group": "R-3m", "property": "band gap", "method": {"name": "HSE06, without phonons or spin–orbit coupling", "program": "dft", "known_error": "We have no test on such magnets, and in our tests on 44 magnetic insulators of 3d metals HSE06 missed the measured gap by 0.7 eV on average."}, "notes": ["Spin–orbit coupling, which is left out, splits a partly filled f shell, and may change this gap markedly.", "Coordinates of k are in the reciprocal axes of the conventional cell.", "The remaining notes are on the crystal's structure and ground state.", "Nearly all the compounds of Fr from which the hull is built are copies of like elements' compounds, so a missing competing phase is likelier than usual.", "r²SCAN leaves the 4f electron of trivalent Ce at the Fermi level, which can make an insulator a metal. A partly filled 4f shell has several states in r²SCAN, and a calculation can end in one that is up to 0.1 eV per atom above the lowest.", "r²SCAN+rVV10 can choose the wrong magnetic order, or give one to a crystal that really has none."], "caution": "The crystal's structure or ground state is in some doubt; see the notes after the results.", "structure": {"cell": {"a": 4.27, "c": 24.544}, "sites": [["Fr", "3a", 0, 0, 0], ["Ce", "3b", 0, 0, 0.5], ["S", "6c", 0, 0, 0.2277]], "relaxed_in": "r²SCAN+rVV10", "starting_structure": "a guess, made by putting other elements into another crystal's structure, with its cell estimated from like compounds, by learned potentials and a fit to DFT's volumes"}, "values": {"band_gap_eV": 2.81, "gap_type": "direct", "valence_top_at": "zone-boundary point k = (0, 0.5, 1)", "conduction_bottom_at": "zone-boundary point k = (0, 0.5, 1)", "least_direct_gap_eV": 2.81, "band_gap_with_spin_orbit_eV": null}, "ground_state": {"method": "r²SCAN+rVV10", "program": "dft", "energy_above_hull_meV_per_atom": 0, "band_gap_eV": 0.64, "band_gap_with_spin_orbit_eV": 0.61, "magnetic_order": "ferromagnetic", "kind_of_order_is_decided_in_this_method": false}, "notes_on_the_results": {"notes": ["Both edges belong to the majority spin.", "The valence bands are as high at a point near k = (0.32, 0.35, 0.29), to within 0.01 eV.", "HSE06 with spin–orbit coupling isn't set up here for magnets. The change that the coupling makes in r²SCAN+rVV10 would leave a gap of 2.78 eV, but what it does to this partly filled shell there needn't hold in HSE06.", "The remaining notes are on the crystal's structure and ground state.", "The magnetic order is undecided, since the lowest states are too close to rank with confidence.", "The gap depends on the order: in r²SCAN+rVV10 and on the same k-points, another state, with opposed spins and no net moment, has a gap that is 0.07 eV wider."]}, "run_times": {"this_property": ["HSE06 single point with band energies (4 atoms, 50 k-points, bands at 4 k-points, spin-polarised): 94 s on 16 vCPUs (Intel Xeon)."]}}